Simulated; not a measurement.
{"title": "Electromigration barriers: the Mo vacancy in Al8Mo3", "crystal": {"formula": "Al8Mo3", "structure": "space group C2/m", "space group": "C2/m (12)", "r²SCAN conventional cell's edges in Å, and its angles": [9.175, 3.632, 10.029, 90.0, 100.899, 90.0]}, "method": "Plane-wave PAW DFT in our DFT code, in a periodic cell of 99 sites, at the perfect crystal's lattice at 0 K, with no spin–orbit coupling or zero-point energy. The learned potential PET-MAD proposed the starting structures, and gives none of the values. Structures and vibrations are r²SCAN's, without spin, with 0.25 eV of Gaussian smearing and k-points about 0.25 Å⁻¹ apart. Energies are single points on an interpolated mesh that is three times as fine, extrapolated from 0.15 eV of smearing to none, each with a search for lower electronic and magnetic states at 0.38 Å⁻¹. PBEsol and RPBE take those structures, scaled to their own volumes of the crystal. The smooth cutoff's middle is 450 eV in r²SCAN and 360 eV in the others. Each energy is corrected to zero pressure, by r²SCAN's stress and bulk modulus. The vibrations of the saddle of hop 6 were run separately, in 10 minutes on an H100, and aren't among its listed runs.", "lab_check": "This method missed its lab check. The main method differed from the measured values of 12 energies of vacancies' formation and migration by 12% on average; 5 elements' activation energies of self-diffusion by 3% on average; 5 elements' diffusion coefficients at high temperatures by a factor of 6.9 on average (all too low); 7 tracers' activation energies in compounds by 27% on average (5 too high); and 4 tracers' diffusion coefficients in compounds by a factor of 110 on average (all too low). Those are in Al, Co, Cu, Mo, MoSi2, Ni2Si, Ni3Al, NiAl, TiAl and W, and we found no firm value for Ru, Rh or Ir. Only the compounds' tracers were outside our limits. Compounds were taken as exactly stoichiometric, though a slight excess of one element can move their energies by more than these misses.", "our_tests": "In r²SCAN, in five or six crystals of high symmetry, cells of over twice the size moved 24 single defects' formation energies by 2% on average (0.13 eV at most), and 10 vacancies' barriers by 2% (0.08 eV). One of those cells' 9 searches for an interstitial missed its lowest form, by 0.2 eV. Denser k-points moved such energies by under 1% on average, and prefactors by up to threefold. A second search, on another potential, repeated 20 of 20 defects' barriers, and VASP's single points differed on 13 by under 1% on average (0.04 eV at most). A search can still miss a lower form or route. ", "about": "As this defect travels it carries 1 Mo atom the other way. A migration barrier is the highest saddle of the lowest route found on which the defect advances without end, over the lowest form that has the same atoms, which needn't lie on that route. How much it carries depends on its number too, so the activation energy adds its formation energy, with atoms taken from or given to the bulk. That is an effective energy at 300 °C, with the chemical potentials that the bulk's single defects set at the exact composition. Rates are from classical harmonic transition-state theory, with the forms in equilibrium with each other, and are poor for barriers under about 0.15 eV. All methods use r²SCAN's vibrations of all the free atoms, in which any mode under 1.0 THz counts as that, but for a saddle's unstable one. Diffusion is that of a walk on the listed hops. A hop with no prefactor of its own takes that of r²SCAN's limiting one, and a form with no vibrations of its own takes the entropy of r²SCAN's lowest. The walk's count of parallel paths can be threefold off. The temperatures stand for a working chip, an accelerated test and the hottest step in making its wiring, at zero pressure. The current's force isn't calculated here. Since a and c aren't at right angles, a route along either counts for both, by its component, and some other direction in their plane may have a higher barrier. Lengths are in Å, volumes in Å³, charges in e and moments in μB. Bader charges are rough, and are left out where the program found their basins unstable.", "search": {"about": "The potential tried hops of near atoms of either element into an empty site, and of two in a chain where one alone fell back. The defect had to stay within about 5 Å across, with at most three further misplaced atoms or empty sites. It sought no saddle over 7 eV. r²SCAN screened the likely hops by single points, and refined the lowest routes by climbing-image elastic bands.", "on the potential": {"forms": 103, "elastic bands": 410}, "in r²SCAN": {"single points": 33, "relaxations": 8, "elastic bands": 8}}, "effective formation energy of its lowest form, eV": {"r²SCAN": 1.87, "PBEsol": 1.66, "RPBE": 1.58, "spread": "0.29 eV, or 17% of their mean size"}, "supercell": [[0.0, 10.8969, 0.0], [7.2788, 0.0, 9.8477], [6.4837, -5.4485, -9.8477]], "perfect crystal, in r²SCAN": {"Al": {}, "Mo": {}}, "forms, with energies over each method's lowest": [{"form": 1, "energy, eV": {"r²SCAN": 0.0, "PBEsol": 0.0, "RPBE": 0.0}, "in r²SCAN": {"parts": [{"part": "Mo vacancy", "site's multiplicity and symmetry": "2, 2/m", "neighbours": {"Al": "4 at 2.50, 4 at 2.79, 2 at 2.85, 2 at 3.07"}, "neighbours in the perfect cell": {"Al": "4 at 2.63, 4 at 2.79, 2 at 2.81, 2 at 2.98"}}], "structure": {"elements, in order": "Al72Mo26", "positions": [[7.2534, 1.8162, -0.8955], [6.509, 7.2646, 0.8954], [3.8336, 7.2646, 1.7337], [9.9283, 1.8162, -1.7341], [7.68, 1.816, -7.0191], [6.0825, 7.2645, 7.0191], [8.8313, 1.8161, -4.4979], [4.9315, 7.2646, 4.4979], [7.2568, -1.8175, -0.8856], [6.5058, 3.631, 0.8855], [3.878, 3.6308, 1.7616], [9.8845, -1.8177, -1.7619], [7.6577, -1.8055, -7.1307], [6.1049, 3.6428, 7.1307], [8.8331, -1.8258, -4.5143], [4.9295, 3.6228, 4.5141], [11.8268, 0.0141, -0.8909], [11.1053, 5.4373, 0.893], [8.4796, 5.446, 1.7722], [7.9677, 5.5532, 8.166], [5.7736, 5.4479, 2.7299], [3.4002, 5.4518, -2.7455], [6.9559, 5.412, 5.3293], [9.5227, 5.4516, 4.5146], [7.2569, 5.4497, -0.8856], [6.5058, 0.0013, 0.8855], [3.8789, 0.0016, 1.7622], [9.8843, 5.45, -1.7619], [7.6579, 5.4383, -7.1305], [6.1049, -0.0103, 7.1305], [8.833, 5.4581, -4.5144], [4.9298, 0.0096, 4.5141], [11.8383, -3.6322, -0.8877], [11.0596, 1.8161, 0.8936], [8.4705, 1.816, 1.7725], [7.9807, 1.8164, 8.0785], [5.7695, 1.8163, 2.7288], [3.3917, 1.8161, -2.7324], [6.9322, 1.8163, 5.3433], [9.5076, 1.8162, 4.524], [2.6572, 3.6435, -0.893], [1.9356, 9.0671, 0.8907], [5.7953, 3.5277, -8.1657], [5.283, 3.6349, -1.7723], [10.3623, 3.6289, 2.7454], [7.9889, 3.6328, -2.7301], [4.2397, 3.6292, -4.5146], [6.8067, 3.6688, -5.3293], [11.8267, 3.6184, -0.8908], [11.1053, -1.8048, 0.893], [8.4795, -1.8137, 1.7722], [7.9676, 8.9761, 8.1655], [5.7736, 9.0812, 2.7298], [3.4001, -1.8196, -2.7456], [6.9557, 9.1171, 5.3293], [9.5229, -1.8192, 4.5145], [2.6574, -0.011, -0.8931], [1.9358, 5.4624, 0.8906], [5.7952, 0.105, -8.1661], [5.2831, -0.0025, -1.7722], [10.3622, 0.0035, 2.7454], [7.9889, -0.0004, -2.73], [4.2398, 0.0034, -4.5148], [6.8066, -0.0364, -5.3295], [2.7028, 7.2649, -0.8938], [1.9244, 1.8161, 0.8877], [5.7823, -3.6321, -8.0783], [5.2918, 7.2646, -1.7726], [10.3709, 7.2646, 2.7324], [7.9931, -3.6323, -2.7288], [4.2547, 7.2644, -4.5242], [6.8303, -3.6323, -5.3434], [6.102, 1.8162, -3.3619], [7.6605, 7.2646, 3.3618], [0.0001, 3.6424, 0.0002], [6.1056, -1.8179, -3.3575], [7.657, 3.6306, 3.3572], [4.5983, 5.4485, 0.0031], [10.6812, 0.0039, -3.3579], [4.981, 5.4267, -6.5065], [0.0, -0.0099, -0.0002], [6.1056, 5.4502, -3.3574], [7.6569, 0.0017, 3.3573], [4.587, 1.8161, -0.0039], [10.6878, -3.6323, -3.3537], [4.9515, 1.8163, -6.4818], [9.1646, 3.6321, -0.003], [8.7816, 3.6541, 6.5064], [3.0813, 9.0771, 3.3577], [4.598, -1.8162, 0.0031], [10.6812, 3.6284, -3.3579], [4.9808, -1.7942, -6.5064], [9.1644, 0.0001, -0.0031], [8.7814, -0.0217, 6.5064], [3.0815, 5.4522, 3.3578], [9.1756, -3.6323, 0.0039], [8.811, 7.2645, 6.4817], [3.0749, 1.8162, 3.3534]]}}}, {"form": 2, "energy, eV": {"r²SCAN": 0.35, "PBEsol": 0.35, "RPBE": 0.36}, "in r²SCAN": {"parts": [{"part": "Mo vacancy", "site's multiplicity and symmetry": "4, m"}]}}, {"form": 3, "energy, eV": {"r²SCAN": 1.25, "PBEsol": 1.25, "RPBE": 1.19}, "in r²SCAN": {"parts": [{"part": "Al vacancy", "site's multiplicity and symmetry": "4, m"}, {"part": "Al on Mo's site", "site's multiplicity and symmetry": "4, m"}], "the parts' distances from each other, from an antisite's lattice site": [2.54]}}, {"form": 4, "energy, eV": {"r²SCAN": 2.97, "PBEsol": 2.78, "RPBE": 2.67}, "in r²SCAN": {"parts": [{"part": "Mo vacancy", "site's multiplicity and symmetry": "2, 2/m"}, {"part": "Al on Mo's site", "site's multiplicity and symmetry": "4, m"}, {"part": "Mo on Al's site", "site's multiplicity and symmetry": "4, m"}], "the parts' distances from each other, from an antisite's lattice site": [3.68, 2.63, 2.54]}}, {"form": 5, "energy, eV": {"r²SCAN": 3.08, "PBEsol": 2.89, "RPBE": 2.82}, "in r²SCAN": {"parts": [{"part": "Al vacancy", "site's multiplicity and symmetry": "4, m"}, {"part": "Al on Mo's site", "site's multiplicity and symmetry": "4, m"}, {"part": "Al on Mo's site", "site's multiplicity and symmetry": "4, m"}, {"part": "Mo on Al's site", "site's multiplicity and symmetry": "4, m", "moment": 0.62}], "the parts' distances from each other, from an antisite's lattice site": [2.78, 2.78, 3.88, 3.63, 2.54, 2.54], "other atoms far off any site, with that distance": [["Al", 0.77], ["Al", 0.77]]}}, {"form": 6, "energy, eV": {"r²SCAN": 3.27, "PBEsol": 3.1, "RPBE": 3.01}, "in r²SCAN": {"parts": [{"part": "Mo vacancy", "site's multiplicity and symmetry": "4, m"}, {"part": "Al on Mo's site", "site's multiplicity and symmetry": "4, m"}, {"part": "Mo on Al's site", "site's multiplicity and symmetry": "4, m"}], "the parts' distances from each other, from an antisite's lattice site": [3.63, 2.54, 2.54]}}, {"form": 7, "energy, eV": {"r²SCAN": 4.45, "PBEsol": 4.19, "RPBE": 4.05}, "in r²SCAN": {"parts": [{"part": "Mo vacancy", "site's multiplicity and symmetry": "4, m"}, {"part": "Al on Mo's site", "site's multiplicity and symmetry": "2, 2/m"}, {"part": "Mo on Al's site", "site's multiplicity and symmetry": "4, m"}], "the parts' distances from each other, from an antisite's lattice site": [3.68, 2.54, 2.63]}}], "hops, with energies likewise": [{"hop": 1, "from form": 3, "to form": 2, "moves": ["Al goes 2.4 Å, from Mo's site to Al's site"], "saddle, eV": {"r²SCAN": 1.45, "PBEsol": 1.37, "RPBE": 1.31}}, {"hop": 2, "from form": 6, "to form": 5, "moves": ["Al goes 1.98 Å, from Al's site to Mo's site"], "saddle, eV": {"r²SCAN": 3.42, "PBEsol": 3.19, "RPBE": 3.1}}, {"hop": 3, "from form": 4, "to form": 3, "moves": ["Mo goes 2.39 Å, from Al's site to Mo's site"], "saddle, eV": {"r²SCAN": 3.55, "PBEsol": 3.35, "RPBE": 3.22}}, {"hop": 4, "from form": 3, "to form": 6, "moves": ["Mo goes 2.36 Å, from Mo's site to Al's site"], "saddle, eV": {"r²SCAN": 3.81, "PBEsol": 3.64, "RPBE": 3.5}, "r²SCAN Vineyard prefactor from form 1, THz": 380.0}, {"hop": 5, "from form": 2, "to form": 2, "moves": ["Mo goes 3.28 Å along about ⟨102⟩, from Mo's site to Mo's site"], "saddle, eV": {"r²SCAN": 3.87, "PBEsol": 3.84, "RPBE": 3.62}}, {"hop": 6, "from form": 7, "to form": 1, "moves": ["Al goes 2.62 Å, from Mo's site to Al's site", "Mo goes 2.19 Å, from Al's site to Mo's site"], "saddle, eV": {"r²SCAN": 4.46, "PBEsol": 4.21, "RPBE": 4.04}, "r²SCAN Vineyard prefactor from form 1, THz": 390.0}, {"hop": 7, "from form": 4, "to form": 7, "moves": ["Al goes 2.35 Å, from Mo's site to Al's site", "Al goes 2.3 Å, from Al's site to Mo's site"], "saddle, eV": {"r²SCAN": 4.55, "PBEsol": 4.22, "RPBE": 4.08}, "r²SCAN Vineyard prefactor from form 1, THz": 1300.0}], "directions": {"along a": {"note": "In r²SCAN the lowest routes run no nearer than 79° to this direction, and count by their component. To go straight that way takes a higher hop.", "the hops in one period of r²SCAN's route, each in some orientation and sense": [7, 6, 6, 7, 3, 1, 5, 1, 3], "limiting hop": {"r²SCAN": 7, "PBEsol": 7, "RPBE": 7}, "migration barrier, eV": {"r²SCAN": 4.55, "PBEsol": 4.22, "RPBE": 4.08, "spread": "0.47 eV, or 11% of their mean size"}, "activation energy, with its formation, eV": {"r²SCAN": 6.42, "PBEsol": 5.87, "RPBE": 5.66, "spread": "0.76 eV, or 13% of their mean size"}, "r²SCAN migration volume": 4.1, "rates": {"r²SCAN unstable mode, i THz": 2.8, "r²SCAN Vineyard prefactor from form 1, in the fixed cell, THz": 1300.0, "prefactor with thermal expansion, as used, THz": 4600.0, "log10 of the passages over one such saddle each way, per second, over the number of defects in the lowest form": {"100 °C": {"r²SCAN": -45.8, "PBEsol": -41.3, "RPBE": -39.4, "spread": 6.4}, "300 °C": {"r²SCAN": -24.3, "PBEsol": -21.4, "RPBE": -20.2, "spread": 4.1}, "400 °C": {"r²SCAN": -18.4, "PBEsol": -15.9, "RPBE": -14.9, "spread": 3.5}}}, "log10 of the defect's own diffusion coefficient at 300 °C, in cm²/s": {"r²SCAN": -40.0, "PBEsol": -37.5, "RPBE": -36.1}, "limiting saddle, in r²SCAN": {"moving atoms": [{"element": "Al", "off the straight line": 0.06, "neighbours": {"Al": "1 at 2.60, 1 at 2.61, 1 at 2.65, 1 at 2.68, 1 at 2.79, 1 at 3.03", "Mo": "1 at 2.62, 1 at 2.69"}}, {"element": "Al", "off the straight line": 0.04, "neighbours": {"Mo": "1 at 2.55", "Al": "1 at 2.59, 1 at 2.67, 1 at 2.69, 1 at 2.79, 1 at 2.82, 3 at 2.93, 1 at 2.98, 1 at 3.00, 1 at 3.15"}}], "structure": {"elements, in order": "Al72Mo26", "positions": [[7.3273, 1.8378, -0.8674], [6.5043, 7.2895, 0.8633], [3.8878, 7.2895, 1.7783], [9.8803, 1.8221, -1.7894], [7.6509, 1.7988, -7.0549], [6.1205, 7.2552, 7.13], [8.9687, 1.792, -4.5188], [4.9857, 7.2366, 4.514], [7.2026, -1.7351, -0.9199], [6.4601, 3.6438, 0.8058], [3.8862, 3.6161, 1.7411], [9.9103, -1.8293, -1.755], [7.6747, -1.8125, -7.1242], [6.1164, 3.6219, 7.1306], [8.8499, -1.8544, -4.5283], [4.9391, 3.6569, 4.5108], [11.8674, -0.0026, -0.8845], [11.084, 5.4455, 0.8804], [8.4327, 5.4482, 1.733], [8.0299, 5.4465, 8.1032], [5.7611, 5.4497, 2.6904], [3.463, 5.4438, -2.6821], [6.9539, 5.4395, 5.341], [9.5231, 5.4504, 4.5243], [7.199, 5.4283, -0.9172], [6.5357, -0.0548, 0.9507], [3.8725, -0.0113, 1.8226], [9.8255, 5.4394, -1.7881], [7.6604, 5.4503, -7.0976], [6.0923, -0.0018, 7.1304], [8.8044, 5.4688, -4.4834], [4.9156, -0.0182, 4.5387], [11.8444, -3.6486, -0.8897], [11.0957, 1.812, 0.8838], [8.4205, 1.8179, 1.7424], [8.0186, 1.8153, 8.1216], [5.7673, 1.7992, 2.7762], [3.3055, 1.8424, -2.8159], [6.9263, 1.8117, 5.3422], [9.5155, 1.8366, 4.4814], [2.7633, 3.6341, -0.8959], [1.9021, 9.0599, 0.9247], [5.759, 3.624, -8.0876], [5.6461, 0.6979, -2.6137], [10.3362, 3.6384, 2.7008], [7.9233, 3.6019, -2.7512], [4.2522, 3.6552, -4.5162], [6.7951, 3.6457, -5.3369], [11.84, 3.6278, -0.8888], [11.0931, -1.8322, 0.8725], [8.4761, -1.8279, 1.7623], [7.9676, 9.0675, 8.0782], [5.7738, 9.07, 2.759], [3.4609, -1.7554, -2.6902], [6.9398, 9.0723, 5.3533], [9.4909, -1.8607, 4.5088], [2.6037, -0.0734, -0.8787], [1.9415, 5.4592, 0.8898], [5.7804, -0.0087, -8.1019], [4.6267, 1.4987, -0.1443], [10.3323, -0.0112, 2.6876], [8.1289, -0.0498, -2.775], [4.1395, -0.0961, -4.6458], [6.7888, -0.0197, -5.3294], [2.6825, 7.2903, -0.8862], [1.9032, 1.7865, 0.897], [5.7809, -3.6443, -8.0707], [5.2935, 7.3233, -1.7664], [10.3578, 7.2473, 2.7187], [7.9849, -3.604, -2.7063], [4.2377, 7.2801, -4.4872], [6.8248, -3.6071, -5.3229], [0.0034, 7.2587, 0.0036], [7.6677, 7.2581, 3.3569], [0.0122, 3.6211, 0.0069], [6.1069, -1.7646, -3.3747], [7.6407, 3.6197, 3.3385], [4.5772, 5.5098, 0.025], [10.7393, -0.0131, -3.3562], [4.9661, 5.4295, -6.473], [-0.0224, -0.0174, 0.0109], [6.103, 5.479, -3.3719], [7.6695, -0.0067, 3.3783], [5.3272, 3.2576, -1.8475], [10.7015, -3.6404, -3.3568], [4.944, 1.7965, -6.4965], [9.1935, 3.637, 0.0088], [8.7761, 3.6379, 6.491], [3.0571, 9.0707, 3.4004], [4.5773, -1.7697, 0.0191], [10.6993, 3.6244, -3.3635], [4.9626, -1.8145, -6.506], [9.1596, 0.009, -0.017], [8.7961, 0.0033, 6.5024], [3.0817, 5.4473, 3.3681], [9.1791, -3.6301, -0.0075], [8.8035, 7.2652, 6.499], [3.0589, 1.823, 3.3764]]}}}, "along b": {"the hops in one period of r²SCAN's route, each in some orientation and sense": [4, 2, 2, 4, 1, 1], "limiting hop": {"r²SCAN": 4, "PBEsol": 4, "RPBE": 4}, "migration barrier, eV": {"r²SCAN": 3.81, "PBEsol": 3.64, "RPBE": 3.5, "spread": "0.31 eV, or 8% of their mean size"}, "form 1 isn't on this route, whose barrier from its own lowest form is, in eV": {"r²SCAN": 3.46, "PBEsol": 3.29, "RPBE": 3.15}, "activation energy, with its formation, eV": {"r²SCAN": 5.68, "PBEsol": 5.29, "RPBE": 5.08, "spread": "0.60 eV, or 11% of their mean size"}, "r²SCAN migration volume": 0.9, "rates": {"r²SCAN unstable mode, i THz": 2.3, "r²SCAN Vineyard prefactor from form 1, in the fixed cell, THz": 380.0, "prefactor with thermal expansion, as used, THz": 500.0, "log10 of the passages over one such saddle each way, per second, over the number of defects in the lowest form": {"100 °C": {"r²SCAN": -36.8, "PBEsol": -34.4, "RPBE": -32.6, "spread": 4.2}, "300 °C": {"r²SCAN": -18.8, "PBEsol": -17.3, "RPBE": -16.1, "spread": 2.7}, "400 °C": {"r²SCAN": -13.8, "PBEsol": -12.5, "RPBE": -11.5, "spread": 2.3}}}, "log10 of the defect's own diffusion coefficient at 300 °C, in cm²/s": {"r²SCAN": -33.7, "PBEsol": -32.2, "RPBE": -31.0}, "limiting saddle, in r²SCAN": {"moving atoms": [{"element": "Mo", "off the straight line": 0.08, "neighbours": {"Al": "1 at 2.54, 2 at 2.60, 1 at 2.65, 1 at 2.68, 1 at 2.85, 1 at 2.94, 1 at 3.22", "Mo": "1 at 3.17"}, "moment": 0.48}], "structure": {"elements, in order": "Al72Mo26", "positions": [[7.1483, 1.9565, -0.9339], [6.4773, 7.2406, 0.8518], [3.8771, 7.2761, 1.7593], [9.8507, 1.8124, -1.767], [7.6508, 1.8292, -7.0647], [6.1109, 7.2619, 7.1345], [8.9255, 1.7518, -4.5472], [4.9691, 7.2715, 4.508], [7.2231, -1.8277, -0.9027], [6.4477, 3.6366, 0.9072], [3.8756, 3.6485, 1.7564], [9.8789, -1.811, -1.7565], [7.6858, -1.8309, -7.1839], [6.1026, 3.631, 7.1318], [8.8364, -1.801, -4.4993], [4.9346, 3.6306, 4.5144], [11.8468, 0.0071, -0.8843], [11.0887, 5.4467, 0.89], [8.423, 5.4419, 1.7528], [8.0005, 5.445, 8.1075], [5.7609, 5.4551, 2.7247], [3.3168, 5.4545, -2.733], [6.9287, 5.4409, 5.3478], [9.481, 5.481, 4.4954], [7.235, 5.3486, -0.8577], [6.4943, 0.0272, 0.8447], [3.8922, -0.0064, 1.7605], [9.9083, 5.4391, -1.7407], [7.6753, 5.4939, -7.1173], [6.1242, 0.0095, 7.1353], [9.0046, 5.4841, -4.5514], [5.0051, -0.0043, 4.5008], [11.8548, -3.6314, -0.8802], [11.0951, 1.8141, 0.8878], [8.4177, 1.8196, 1.7468], [8.0285, 1.8332, 8.1173], [5.7652, 1.8231, 2.7218], [3.474, 1.902, -2.6294], [6.9484, 1.8282, 5.35], [9.503, 1.7836, 4.5075], [2.7776, 3.6712, -0.8707], [1.9145, 9.0814, 0.8989], [5.7672, 3.6401, -8.073], [6.0997, 1.8655, -3.7516], [10.3179, 3.6201, 2.6889], [8.0987, 3.6326, -2.8053], [4.0768, 3.6205, -4.6488], [6.816, 3.796, -5.3353], [11.8581, 3.6276, -0.8795], [11.0776, -1.8118, 0.8757], [8.4299, -1.8191, 1.7319], [8.0127, 9.093, 8.0943], [5.7767, 9.079, 2.7007], [3.4494, -1.8251, -2.6618], [6.9503, 9.0844, 5.3566], [9.4901, -1.8073, 4.5158], [2.7115, 0.0107, -0.8785], [1.9195, 5.4744, 0.8888], [5.773, 0.0075, -8.088], [5.3215, 0.0904, -1.7856], [10.3342, -0.0093, 2.6923], [7.9874, 0.022, -2.7132], [4.1938, -0.0555, -4.5147], [6.8472, -0.1128, -5.3971], [2.7076, 7.2639, -0.871], [1.9286, 1.8263, 0.8698], [5.7556, -3.6345, -8.0808], [5.3646, 7.0248, -1.9651], [10.3362, 7.2791, 2.7064], [7.9837, -3.6398, -2.7157], [4.2, 7.3295, -4.5173], [6.812, -3.5517, -5.3351], [0.0005, 7.2772, 0.0049], [7.6622, 7.2672, 3.3622], [-0.0153, 3.6309, 0.0167], [6.1011, -1.8076, -3.3343], [7.6572, 3.6306, 3.3723], [4.5767, 5.4771, 0.0468], [10.7048, -0.002, -3.3542], [4.9588, 5.4477, -6.4279], [0.0063, 0.006, 0.0194], [5.6427, 4.2864, -2.6888], [7.657, -0.0008, 3.3579], [4.5723, 1.8282, 0.043], [10.6809, -3.6472, -3.3472], [4.9641, 1.8042, -6.4716], [9.1883, 3.6274, 0.0279], [8.7964, 3.6275, 6.5008], [3.0535, 9.0927, 3.3848], [4.6045, -1.8213, -0.033], [10.7037, 3.6329, -3.358], [4.967, -1.8163, -6.4756], [9.173, 0.0056, 0.0079], [8.8243, 0.0221, 6.5118], [3.0677, 5.4484, 3.3653], [9.1697, -3.6498, -0.0115], [8.7921, 7.2749, 6.4997], [3.0768, 1.8215, 3.3646]]}}}, "along c": {"the hops in one period of r²SCAN's route, each in some orientation and sense": [7, 6, 6, 7, 3, 1, 5, 1, 3], "limiting hop": {"r²SCAN": 7, "PBEsol": 7, "RPBE": 7}, "energies and rates": "the same as along a", "log10 of the defect's own diffusion coefficient at 300 °C, in cm²/s": {"r²SCAN": -38.5, "PBEsol": -36.1, "RPBE": -34.7}}}, "for reference, copper's vacancy, calculated alike": {"migration barrier, eV": {"r²SCAN": 0.81, "PBEsol": 0.82, "RPBE": 0.69}, "activation energy, with its formation, eV": {"r²SCAN": 1.96, "PBEsol": 2.07, "RPBE": 1.68}}, "doubts": ["Some of these results are doubtful; see the notes after them."], "notes_on_the_results": {"doubts": ["The search found other magnetic states, lower by up to 0.21 eV in r²SCAN and 0.07 eV in RPBE. Their energies are used, but their structures weren't relaxed again. r²SCAN tends to overstate metals' magnetism."]}, "run_times": ["r²SCAN relaxation of the crystal, and its stresses in each functional, in our DFT code (11 atoms): 208 s on 16 vCPUs (AMD EPYC).", "r²SCAN relaxation in our DFT code, 3 runs (98 to 99 atoms): 7 s each on one H200.", "r²SCAN single point, with a search for lower electronic states, in our DFT code, 3 runs (98 to 99 atoms): 14 to 21 s each on one H200.", "PBEsol single point, with a search for lower electronic states, in our DFT code, 3 runs (98 to 99 atoms): 11 to 13 s each on one H200.", "RPBE single point, with a search for lower electronic states, in our DFT code, 3 runs (98 to 99 atoms): 11 to 12 s each on one H200.", "r²SCAN vibrations in our DFT code, 2 runs (99 atoms): 23 to 25 s each on one H200.", "search for forms and paths on a learned potential (98 atoms): 2,222 s on 16 vCPUs (Intel Xeon).", "r²SCAN single points on proposed structures in our DFT code, 6 runs (98 atoms): 104 to 1,413 s each on 16 vCPUs (AMD EPYC, Intel Xeon).", "r²SCAN relaxation in our DFT code, 5 runs (98 atoms): 41 to 318 s each on 16 vCPUs (AMD EPYC, Intel Xeon).", "r²SCAN climbing-image elastic band in our DFT code, 7 runs (98 atoms): 199 to 1,903 s each on 16 vCPUs (AMD EPYC, Intel Xeon).", "r²SCAN relaxation in our DFT code (98 atoms): 10 s on one H100.", "r²SCAN climbing-image elastic band in our DFT code (98 atoms): 42 s on one H100.", "r²SCAN single point, with a search for lower electronic states, in our DFT code, 12 runs (98 atoms): 18 to 29 s each on one H100.", "PBEsol single point, with a search for lower electronic states, in our DFT code, 12 runs (98 atoms): 13 to 20 s each on one H100.", "RPBE single point, with a search for lower electronic states, in our DFT code, 12 runs (98 atoms): 14 to 27 s each on one H100.", "r²SCAN vibrations, for some of the atoms, in our DFT code, 17 runs (98 atoms): 55 to 88 s each on one H100."]}